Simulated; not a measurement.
{"formula": "RaIrF6", "space_group": "R-3m", "property": "magnetic ground state among collinear orders", "method": {"name": "r²SCAN", "program": "The DFT code, and the DFT code for spin–orbit coupling, in r²SCAN's locally collinear form", "known_error": "On insulators without a U in our tests, it told rightly whether a magnet has a net moment or is an antiferromagnet in 124 of 135, missed measured ordered moments by 0.4 μB on average, and gave an order to 9 of 22 that really have none."}, "notes": ["The moments are spins alone, and a site's is that within a sphere whose radius is about 0.4 of its atom's shortest bond. That holds only a third to three quarters of a 4d or 5d ion's spin.", "The values with spin–orbit coupling rest on a further run, with no atom moved and the spins started along c. All the others leave it out.", "Nearly all the compounds of Ra from which the hull is built are copies of like elements' compounds, so a missing competing phase is likelier than usual.", "The magnetic orders were compared without spin–orbit coupling, which is strong on Ir, and can change which is lowest."], "caution": "Some of these results are doubtful; see the notes after them.", "values": {"magnetic_order": "ferromagnetic", "kind_of_order_is_decided_in_this_method": false, "net_moment_μB_per_formula_unit": 1.0, "magnetisation_T": 0.094, "site_moments_μB": {"Ir": 0.51, "F": [0.06, 0.0]}, "with_spin_orbit": {"sizes_of_spin_moments_μB": {"Ir": 0.05}, "net_spin_moment_μB_per_formula_unit": 0.09}, "without_it_on_the_same_k_points": {"sizes_of_spin_moments_μB": {"Ir": 0.52}, "net_spin_moment_μB_per_formula_unit": 1.0}, "list_of_orders": [{"order": "parallel spins", "energy_meV_per_magnetic_atom": 0}, {"order": "spins opposed in none of the Ir–Ir pairs at 4.93 Å and half at 5.11 Å", "energy_meV_per_magnetic_atom": 0.2}, {"order": "spins opposed in all of the Ir–Ir pairs at 4.93 Å and none at 5.11 Å", "energy_meV_per_magnetic_atom": 0.2}, {"order": "spins opposed in none of the Ir–Ir pairs at 4.93 Å and all at 5.11 Å", "energy_meV_per_magnetic_atom": 0.5}]}, "structure": {"cell": {"a": 7.623, "c": 7.422}, "sites": [["Ra", "3a", 0, 0, 0], ["Ir", "3b", 0, 0, 0.5], ["F", "18h", 0.1162, 0.8838, 0.6613]], "relaxed_in": "r²SCAN", "starting_structure": "a guess, made by putting other elements into another crystal's structure, with its cell estimated from like compounds, by learned potentials and a fit to DFT's volumes"}, "ground_state": {"method": "r²SCAN", "program": "The DFT code, and the DFT code for spin–orbit coupling, in r²SCAN's locally collinear form", "energy_above_hull_meV_per_atom": 0}, "notes_on_the_results": {"notes": ["By their coarse meshes of k-points, the list's energies can be several meV off.", "The runs in the list of orders may have filled the orbitals otherwise than the ground state, in which case their energies don't measure only the coupling of its spins.", "The lowest orders that were compared lie within 1 meV per magnetic atom of each other, so in this method the crystal would order only below about 10 K, if at all, unless other pairs of spins couple more strongly.", "The magnetic order is undecided, since the lowest states are too close to rank with confidence. One of them has opposed spins and no net moment, and the values are for another.", "This is the lowest state found from 13 collinear starts. The list's distances and energies, per Ir, are from rougher runs with fewer k-points, on one structure close to the final one. With the two compared states relaxed and with the full k-points, the best other state lies 0.2 meV per Ir higher. In the rougher runs, an opposed order at +0.6 meV per Ir has a gap in r²SCAN that is 0.11 eV wider than parallel spins'. The list leaves out further states, from +0.6 up.", "Parallel spins gain 135 meV per Ir on leaving the crystal's symmetry, under which the electrons share a degenerate level's orbitals equally. That comes from filling some of those orbitals rather than others, together with the distortion, and mostly from the filling if the atoms hardly move.", "A distortion to a lower symmetry strains the crystal by up to 2.4% and shifts atoms by up to 0.02 Å, which is averaged out in the structure that is given. Before that averaging, Ir has 6 F (4 at 1.93 and 2 at 1.98 Å).", "Without a U, the gap in r²SCAN of a compound with moments on an open d shell can be several times too narrow.", "The two runs' gaps are 0.84 eV with the coupling and 0.56 eV without it, and the gap that is given adds that change to the ground state's own. The spins' common axis was held where it started, and another may be lower in energy.", "With spin–orbit coupling, Ir's spin density can point many ways within each atom, and r²SCAN has no unique form for that. The run with it takes the locally collinear form, which follows the spin's direction at each point. The gap and Ir's spin can depend strongly on that choice, and on the code. The projected form, which is the DFT code's default and takes only the spin along one axis, tends to give narrower gaps, and the multicollinear form wider ones. None is known to be the most accurate.", "The integral of the spin density's size, whatever its direction, is 1.07 μB per formula unit with the coupling and 1.08 without it."]}}